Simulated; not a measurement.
{"formula": "La6FeGe2S14", "space_group": "P3", "property": "magnetic ground state among collinear orders", "method": {"name": "r²SCAN", "program": "dft", "known_error": "On insulators without a U in our tests, it told rightly whether a magnet has a net moment or is an antiferromagnet in 124 of 135, missed measured ordered moments by 0.4 μB on average, and gave an order to 9 of 22 that really have none. Its competing phases and elements may have used one too. Put on one zero, their energies agreed within 0.13 meV per atom in nine of ten, but about one magnetic run in fifty ended in another state."}, "notes": ["The moments are spins alone, and a site's is that within a sphere whose radius is about 0.4 of its atom's shortest bond.", "A label such as S3 counts that element's sites, in the structure's order."], "caution": "Some of these results are doubtful; see the notes after them.", "values": {"magnetic_order": "ferromagnetic", "kind_of_order_is_decided_in_this_method": false, "net_moment_μB_per_formula_unit": 4.0, "magnetisation_T": 0.086, "site_moments_μB": {"Fe": 3.46, "S3": 0.05, "S5": 0.05}, "list_of_orders_from_another_structure_or_filling": [{"order": "spins opposed in all of the Fe–Fe pairs at 5.85 Å, all at 10.31 Å and all at 10.36 Å", "energy_meV_per_magnetic_atom": -0.6}, {"order": "spins opposed in all of the Fe–Fe pairs at 5.85 Å, all at 10.31 Å and none at 10.36 Å", "energy_meV_per_magnetic_atom": -0.5}, {"order": "spins opposed in all of the Fe–Fe pairs at 5.85 Å, none at 10.31 Å and none at 10.36 Å", "energy_meV_per_magnetic_atom": -0.5}, {"order": "spins opposed in none of the Fe–Fe pairs at 5.85 Å, all at 10.31 Å and none at 10.36 Å", "energy_meV_per_magnetic_atom": -0.1}, {"order": "parallel spins", "energy_meV_per_magnetic_atom": 0}]}, "structure": {"cell": {"a": 10.355, "c": 5.854}, "sites": [["La", "3d", 0.1264, 0.3551, 0], ["La", "3d", 0.356, 0.2306, 0.4972], ["Fe", "1a", 0, 0, 0.7313], ["Ge", "1b", "1/3", "2/3", 0.585], ["Ge", "1c", "2/3", "1/3", 0.0785], ["S", "1b", "1/3", "2/3", 0.2126], ["S", "1c", "2/3", "1/3", 0.7066], ["S", "3d", 0.0837, 0.2403, 0.4973], ["S", "3d", 0.1075, 0.5853, 0.732], ["S", "3d", 0.2403, 0.1541, 0.9681], ["S", "3d", 0.5207, 0.1079, 0.2267]], "relaxed_in": "r²SCAN", "starting_structure": "a guess, made by putting other elements into another crystal's structure, and relaxing or resizing it with learned potentials"}, "ground_state": {"method": "r²SCAN", "program": "dft", "energy_above_hull_meV_per_atom": 0}, "notes_on_the_results": {"notes": ["By their coarse meshes of k-points, the list's energies can be several meV off.", "The runs in the list of orders had another structure, spin state or filling of the orbitals than the ground state, so their energies don't measure the coupling of its spins.", "The lowest orders that were compared lie within 1 meV per magnetic atom of each other, so in this method the crystal would order only below about 10 K, if at all, unless other pairs of spins couple more strongly.", "The magnetic order is undecided, since the lowest states are too close to rank with confidence. One of them has opposed spins and no net moment, and the values are for another.", "No state is clearly lower than this one, of those found from 13 collinear starts. The list's distances and energies, per Fe, are from rougher runs with fewer k-points, on one structure close to the final one. With the two compared states relaxed and with the full k-points, the best other state lies 0.6 meV per Fe lower. That is so slight that parallel spins are shown by convention. In the rougher runs, an opposed order at −0.5 meV per Fe has a gap in r²SCAN that is 0.16 eV wider than parallel spins'. The list leaves out further states, from −0.1 up.", "Parallel spins gain 218 meV per Fe on leaving the crystal's symmetry, under which the electrons share a degenerate level's orbitals equally. That comes from filling some of those orbitals rather than others, together with the distortion, and mostly from the filling if the atoms hardly move.", "A distortion to a lower symmetry strains the crystal by up to 0.5% and shifts atoms by up to 0.04 Å, which is averaged out in the structure that is given. Before that averaging, Fe has 6 S at 2.55 to 2.64 Å.", "Without a U, the gap in r²SCAN of a compound with moments on an open d shell can be several times too narrow."]}}